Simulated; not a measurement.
{"material": "amorphous Si₉₀Sr₁₀ oxynitride with 35% N", "family": "silicate, aluminate and oxynitride glasses", "design": {"Al": 0, "Mg": 0, "Sr": 10, "La": 0, "Y": 0, "Sc": 0, "Ta": 0, "Ti": 0, "nitrogen": 35}, "nominal_atomic_percent": {"Si": 34.39, "Sr": 3.82, "O": 40.16, "N": 21.63}, "method": "One small cell of this glass, which a learned potential quenched from the melt. r²SCAN in the DFT code relaxed the atoms without spin, in a cell whose volume the potential had set, and HSE06 was run on the result. A gap lies between a cell's highest filled and lowest empty levels at Γ, so tail and defect states count. The formation energy is from the elements' crystals and O₂ and N₂ molecules, with no correction. The quench is many orders of magnitude faster than any real melt's, and the glass has no hydrogen or pores, so a deposited film may be denser or lighter. This composition may crystallise, unmix or lose nitrogen when it is really melted.", "check_against_measurements": "None of these values has been checked against measurements.", "atoms_in_the_cell": {"N": 16, "O": 31, "Si": 26, "Sr": 3}, "shows_crystalline_order": false, "formation_energy_ev_per_atom": -2.195, "r2scan_gap_ev": 3.315, "hse06_gap_ev": 4.216, "relaxation": {"converged": true, "steps": 7, "energy_change_ev": -0.121, "largest_force_left_ev_per_angstrom": 0.05}, "structure_from_the_learned_potential": {"cubic_cell_side_angstrom": 10.019, "positions_angstrom": {"N": [[6.656, 4.393, 4.77], [1.83, 9.3, 0.724], [8.288, 6.212, 0.304], [6.322, 7.901, 1.345], [0.09, 6.195, 8.092], [9.508, 7.156, 5.325], [2.622, 6.392, 6.802], [2.307, 6.71, 9.521], [9.884, 1.15, 9.651], [5.753, 3.079, 0.478], [0.714, 4.777, 0.747], [8.086, 1.95, 4.949], [2.162, 0.961, 8.075], [0.555, 0.506, 5.634], [5.351, 5.212, 2.282], [3.952, 5.033, 4.821]], "O": [[8.922, 3.849, 9.224], [1.339, 8.6, 7.623], [5.507, 0.452, 1.229], [9.574, 2.466, 7.192], [8.647, 8.935, 0.674], [8.359, 0.227, 7.064], [2.462, 0.662, 2.998], [6.432, 2.478, 2.995], [7.871, 1.422, 1.225], [4.513, 2.215, 8.293], [3.676, 7.449, 1.823], [8.123, 5.302, 6.822], [4.244, 8.691, 9.7], [5.598, 7.004, 3.828], [1.134, 8.235, 3.235], [5.564, 6.198, 6.615], [3.906, 2.857, 2.471], [2.293, 3.905, 8.527], [3.034, 2.353, 4.935], [0.631, 5.632, 3.378], [8.825, 3.831, 2.877], [6.6, 9.412, 9.01], [7.814, 7.797, 7.295], [3.535, 4.626, 0.558], [5.998, 9.585, 6.362], [6.055, 3.883, 7.529], [7.326, 1.987, 8.649], [8.682, 7.414, 2.783], [2.534, 1.927, 0.217], [1.358, 3.204, 3.034], [9.992, 0.418, 2.293]], "Si": [[8.045, 7.504, 1.216], [7.116, 9.275, 7.485], [6.641, 4.923, 6.425], [9.074, 0.425, 0.959], [4.624, 3.921, 1.475], [1.546, 0.686, 9.731], [9.139, 1.297, 6.057], [2.94, 2.376, 8.703], [0.333, 4.328, 2.404], [2.683, 2.249, 3.378], [5.374, 5.277, 3.98], [2.968, 7.999, 0.428], [5.69, 9.126, 0.292], [0.016, 7.12, 3.754], [2.17, 5.003, 9.875], [8.971, 6.707, 6.841], [6.356, 1.818, 1.502], [1.384, 9.623, 2.407], [7.681, 3.158, 3.896], [8.953, 2.342, 8.706], [1.377, 0.018, 6.915], [4.009, 6.024, 6.115], [9.444, 5.353, 9.602], [5.969, 2.858, 8.814], [1.61, 7.001, 7.963], [5.195, 6.933, 2.182]], "Sr": [[5.322, 1.848, 5.638], [1.488, 4.235, 5.708], [7.382, 8.582, 4.578]]}}, "structure_relaxed_by_dft": {"cubic_cell_side_angstrom": 10.019, "positions_angstrom": {"N": [[6.629, 4.374, 4.776], [1.836, 9.291, 0.741], [8.276, 6.201, 0.332], [6.316, 7.892, 1.337], [0.07, 6.217, 8.105], [9.53, 7.154, 5.319], [2.577, 6.414, 6.77], [2.327, 6.708, 9.511], [9.901, 1.146, 9.657], [5.765, 3.084, 0.484], [0.713, 4.775, 0.726], [8.081, 1.94, 4.955], [2.147, 0.969, 8.082], [0.545, 0.51, 5.619], [5.346, 5.195, 2.293], [3.909, 5.069, 4.801]], "O": [[8.903, 3.853, 9.212], [1.331, 8.614, 7.65], [5.59, 0.458, 1.208], [9.566, 2.454, 7.21], [8.619, 8.954, 0.674], [8.362, 0.221, 7.072], [2.455, 0.662, 3.01], [6.439, 2.454, 2.997], [7.942, 1.49, 1.254], [4.515, 2.207, 8.31], [3.683, 7.406, 1.81], [8.117, 5.307, 6.787], [4.241, 8.723, 9.707], [5.613, 6.995, 3.82], [1.151, 8.237, 3.254], [5.533, 6.166, 6.629], [3.907, 2.839, 2.48], [2.315, 3.9, 8.527], [3.016, 2.364, 4.926], [0.63, 5.633, 3.353], [8.825, 3.834, 2.884], [6.597, 9.389, 8.982], [7.795, 7.799, 7.228], [3.538, 4.613, 0.569], [5.994, 9.591, 6.341], [6.084, 3.858, 7.537], [7.322, 1.964, 8.681], [8.693, 7.444, 2.789], [2.534, 1.92, 0.232], [1.351, 3.203, 3.015], [10.001, 0.408, 2.306]], "Si": [[8.051, 7.513, 1.225], [7.11, 9.271, 7.455], [6.629, 4.925, 6.435], [9.091, 0.431, 0.966], [4.621, 3.907, 1.489], [1.557, 0.672, 9.733], [9.14, 1.297, 6.068], [2.939, 2.373, 8.725], [0.323, 4.332, 2.386], [2.662, 2.249, 3.373], [5.36, 5.274, 3.991], [2.983, 7.993, 0.433], [5.705, 9.121, 0.274], [0.022, 7.118, 3.745], [2.177, 4.999, 9.881], [8.969, 6.707, 6.826], [6.41, 1.837, 1.484], [1.384, 9.612, 2.427], [7.684, 3.157, 3.904], [8.956, 2.339, 8.715], [1.331, 0.037, 6.939], [3.979, 6.029, 6.12], [9.423, 5.352, 9.605], [5.975, 2.857, 8.825], [1.594, 7.014, 7.969], [5.21, 6.917, 2.184]], "Sr": [[5.295, 1.836, 5.653], [1.501, 4.27, 5.634], [7.42, 8.612, 4.584]]}}, "run_times": ["a learned potential's quench at 7 K/ps in LAMMPS, 4 melts to a run, 4 runs (398 atoms): 3,651 to 5,310 s each on 4 vCPUs (AMD EPYC, Intel Xeon).", "a learned potential's quench of 6 small cells in LAMMPS (81 atoms): 297 s on 4 vCPUs (AMD EPYC).", "r²SCAN relaxation, 6 runs (76 to 81 atoms): 36 to 63 s each on 16 vCPUs (AMD EPYC, Intel Xeon).", "r²SCAN single point, 6 runs (76 to 81 atoms): 7 to 24 s each on 16 vCPUs (AMD EPYC, Intel Xeon).", "HSE06 single point, 6 runs (76 to 81 atoms): 16 to 29 s each on 16 vCPUs (AMD EPYC, Intel Xeon)."]}